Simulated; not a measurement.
{"title": "Diffusion of Mg through NbC, as an interstitial", "series": ["Guests in NbC, between the sites", "Mg in conducting carbides, between the sites"], "method": "Plane-wave PAW DFT in our DFT code, in a neutral periodic cell of the ideal crystal, of fixed size, at 0 K, with no zero-point energy or spin–orbit coupling. The learned potential PET-OMat-S 1.0 proposed starting structures, and gives none of the values. r²SCAN relaxed them with quicker settings: a 2×2×2 k-mesh, a smearing of 0.2 eV, coarser grids, larger cores for a host's late metals, and plane waves that fade out around 390 eV. r²SCAN's energies are single points at those structures, on a 5×5×5 mesh (interpolated from a coarser one) with that cutoff at 390 eV and a search for lower electronic and magnetic states, and are extrapolated from a smearing of 0.1 eV to none. PBEsol, RPBE and optB86b-vdW gave single points on the coarse mesh, with spin only where r²SCAN has moments and with those structures stretched to each one's own lattice, and take r²SCAN's correction for the mesh.", "search": "The potential found 9 forms and tried 44 paths between them. r²SCAN then made 12 relaxations, screened the saddles that could matter by single points, and made 1 climbing-image elastic band, from bent starts. No saddle's vibrations were calculated. The search lets the guest push out a host atom that stays near, but adds no other defect to the ideal crystal. This is diffusion through the perfect lattice, while in a real film grain boundaries are often much faster.", "definitions": "The migration barrier is the highest saddle of the lowest path found on which the guest can travel without end, over the defect's lowest form. The highest saddle over the guest's own element is the solution energy plus the barrier. The guest comes from hexagonal close-packed Mg. The host's formation energy takes its carbon from diamond. A relaxation volume is by how much the defect would swell a free crystal, and directions are on the conventional cell's three axes.", "known_errors": "Interstitials' barriers in compounds haven't been checked against measurements. In tests, a final mesh 1.6 times as dense moved 9 barriers by 0.01 eV on average (0.4% of their size, and 0.03 eV at most), and 21 vacancies' formation energies by 0.03 eV on average (1.4% of their size, and 0.13 eV at most). Cells of twice the size moved 14 barriers by 0.09 eV on average (3.0% of their size, and 0.39 eV at most), and 12 vacancies' formation energies by 0.07 eV on average (2.3% of their size, and 0.29 eV at most). VASP in our DFT code's place moved 7 barriers by 0.01 eV on average (0.3% of their size, and 0.02 eV at most), and 4 vacancies' formation energies by 0.01 eV on average (0.3% of their size, and 0.02 eV at most). The search can miss a lower path or form. Of 53 routes that a test searched again, twice as hard and with other potentials, 4 ended with a saddle or a resting form over 0.1 eV lower, and 2 with one that much higher, by up to 23% of the barrier. ", "host": {"name": "NbC", "structure": "rock salt", "space_group": "Fm-3m (225)", "r²SCAN lattice constants, Å": [4.482, 4.482, 4.482], "r²SCAN bulk modulus, GPa": 311, "supercell": "128 sites, at least 12.68 Å from their images", "formation energy, eV per atom": {"r²SCAN": -0.69, "PBEsol": -0.63, "RPBE": -0.61, "optB86b-vdW": -0.65}, "r²SCAN mean Bader charges, e": {"Nb": 1.85, "C": -1.85}, "r²SCAN chemical potentials, in eV from the pure elements'": {"Nb-rich (where C vacancies cost nothing)": {"Nb": -1.32, "C": -0.06}, "C-rich": {"Nb": -1.38, "C": 0.0}}}, "values": {"migration barrier, eV": {"r²SCAN": 1.6, "PBEsol": 1.56, "RPBE": 1.47, "optB86b-vdW": 1.57}, "solution energy, eV": {"r²SCAN": 8.39, "PBEsol": 8.8, "RPBE": 8.53, "optB86b-vdW": 8.49}, "highest saddle over the guest's own element, eV": {"r²SCAN": 9.99, "PBEsol": 10.36, "RPBE": 10.0, "optB86b-vdW": 10.06}, "directions": "That barrier is for travel in all three dimensions.", "agreement": "r²SCAN, PBEsol, RPBE and optB86b-vdW put the migration barrier from 1.47 to 1.60 eV, a spread of 8% of r²SCAN's value."}, "rates": {"about": "Each is log₁₀ of a rate in s⁻¹, as ν exp(−E/kT) with that functional's energy. ν is 7.9 THz, the frequency in a sine-shaped well of the limiting hop's r²SCAN height, length and mass. That leaves out the entropy and the number of equivalent hops, which can add two or more decades, and an error of 0.1 eV is 0.75 decades at 400 °C.", "one interstitial's passages over the highest saddle": {"100 °C": {"r²SCAN": -8.7, "PBEsol": -8.2, "RPBE": -7.0, "optB86b-vdW": -8.3}, "400 °C": {"r²SCAN": 0.9, "PBEsol": 1.2, "RPBE": 1.9, "optB86b-vdW": 1.2}, "800 °C": {"r²SCAN": 5.4, "PBEsol": 5.6, "RPBE": 6.0, "optB86b-vdW": 5.5}}}, "the lowest form, in r²SCAN": {"form": "The guest lies off the sites, 1.92 Å from the nearest.", "guest's nearest atoms' distances, Å": {"C": [2.01, 2.02, 2.02, 2.02], "Nb": [2.34, 2.34, 2.34, 2.35]}, "guest's Bader charge, e": 1.56, "guest's Bader volume, Å³": 3.8, "guest's moment, μB": 0.0, "relaxation volume, Å³": 18.3, "atoms around the guest (x y z from it, Å)": "C -1.16 -1.16 -1.16; C 1.17 -1.16 1.17; C 1.17 1.17 -1.16; C -1.16 1.17 1.17; Nb -1.34 1.37 -1.34; Nb 1.37 -1.35 -1.34; Nb -1.34 -1.35 1.37; Nb 1.35 1.35 1.35"}, "the highest saddle, in r²SCAN": {"on a hop in which": "the guest moves 2.26 Å", "guest's nearest atoms' distances, Å": {"C": [1.9, 1.9], "Nb": [2.21, 2.22]}, "guest's Bader charge, e": 1.56, "guest's Bader volume, Å³": 4.1, "guest's moment, μB": 0.0, "relaxation volume, Å³": 20.1, "atoms around the guest (x y z from it, Å)": "C -1.37 0.00 1.32; C 1.32 0.00 -1.37; Nb 1.56 -0.01 1.56; Nb -1.57 0.01 -1.57; C 1.11 2.12 1.11; C 1.11 -2.14 1.11; C -1.15 -2.14 -1.15; C -1.15 2.15 -1.15; Nb -1.20 -2.26 1.17; Nb 1.17 -2.26 -1.20; Nb -1.21 2.26 1.16; Nb 1.16 2.26 -1.21"}, "path": {"about": "Energies here are r²SCAN's with the quicker settings, over form A, which is the lowest with the final ones. These hops can be repeated without end, and each round advances the guest by 1.58 Å along [1 -1 0] on average.", "forms": {"A": {"energy, eV": 0.0, "form": "The guest lies off the sites, 1.92 Å from the nearest."}}, "hops": [{"from": "A", "to": "A", "in which": "the guest moves 2.26 Å", "top, eV": 1.6}]}, "notes_on_the_results": {"doubts": ["In PBEsol and RPBE, unlike r²SCAN, this ideal crystal would gain by forming vacancies or its elements at any chemical potentials, so they have no values at the limits. In PBEsol that may come only from a slight distortion of the perfect supercell."]}, "run_times": ["r²SCAN relaxation of the perfect supercell, in our DFT code (128 atoms): 99 s on 16 vCPUs (AMD EPYC).", "r²SCAN single points at the full cutoff, on the fine mesh with a search for lower electronic states, and on the coarse mesh, in our DFT code (128 atoms): 658 s on 16 vCPUs (AMD EPYC).", "single points in PBEsol, RPBE, optB86b-vdW, in our DFT code (128 atoms): 96 s on 8 vCPUs (AMD EPYC).", "relaxations of a reference crystal or molecule in each functional, in our DFT code, 8 runs (1 to 8 atoms): 4 to 13 s each on 8 vCPUs (AMD EPYC).", "a search for forms and paths with the learned potential PET-OMat-S 1.0, which only proposes structures (129 atoms): 469 s on 8 vCPUs (Intel Xeon).", "a stretch of the search for the lowest path, which is many r²SCAN relaxations and elastic bands, in our DFT code (129 atoms): 67 s on one H100.", "r²SCAN single points at the full cutoff, on the fine mesh with a search for lower electronic states, and on the coarse mesh, in our DFT code, 2 runs (129 atoms): 31 to 35 s each on one H100.", "single points in PBEsol, RPBE, optB86b-vdW, in our DFT code (129 atoms): 16 s on one H100."]}